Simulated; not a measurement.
{"property": "binding of a point defect to a dislocation", "host": "Mo", "host_structure": "bcc", "dislocation": "⟨100⟩ edge dislocation", "burgers_vector": "⟨100⟩, 3.13 Å long", "line": "⟨011⟩", "glide_plane": "{011}", "defect": "W in place of Mo", "series": ["Substitutes for Mo, and its vacancy, at the ⟨100⟩ edge dislocation in Mo, by defect", "W in place of Mo at the dislocations of Mo, by dislocation", "Substitutional W at the ⟨100⟩ edge dislocation in bcc elements, by host"], "definition": "The defect's energy in the perfect crystal less that at its best place found at the core, each over the same cell without it, so that a positive value means attraction. The defect is defined by the atoms added and removed, and may take any shape.", "cell": "A periodic cell of 588 atoms, 8.9 Å long along the line, has two straight dislocations of opposite sign. Each lies 20 Å from the nearest other, and the cell was strained to cancel its mean normal stresses across the line, which leaves shear stresses of up to 0.5 GPa. One dislocation takes the defect.", "method": "Plane-wave PAW DFT in our DFT code, at 0 K, with no vibrations or spin–orbit coupling. Every run has a cutoff of 330 eV (the middle of its fade, and below the program's default for many elements) and Gaussian smearing of 0.25 eV. PBEsol relaxed the structures, at its own lattice. The values in r²SCAN and RPBE are single points on those, scaled to each one's own volume. Each supercell's energy follows our DFT code's search for lower electronic states, magnetic ones included. The reference is a perfect supercell of 252 atoms with the same length along the line. Forces are under 0.02 eV/Å, with the atoms over 11 Å across the line from the defect held, on a 1×1×2 k-mesh that is shifted by a quarter step. Half-shifted meshes of 2×2×7 and 3×3×7 in the two cells, run from the same moments with no new search, change PBEsol's binding by +0.00 eV, which is added to each method's value. They also decide between places within 0.08 eV.", "search": "At the core the learned potential PET-MAD made 47 relaxations, from unlike sites and from random leaps. DFT relaxed 5 structures: the lowest of those and some sites picked for their strain or bonding. The perfect crystal was searched likewise, with 1 in DFT.", "known_errors": "This kind of calculation narrowly missed its check against measurements. r²SCAN gave 9 of 13 bindings within a factor of 1.5 (median error 18%), while H in Al, N in Fe, O in Ta and Ag in Al were 36 to 70% too weak. Differences between like cases had 13 of 16 signs right, but a median error of 53%, where 50% was allowed. That covers only the hosts Al, Fe, Ni, Cu, Ag, Ta and W. In a test with embedded-atom potentials, this cell bound a vacancy 3% more strongly in W and 0% more strongly in Fe than a cell over twice as wide. In 5 DFT repeats, a line at least half as long again changed the binding by 0.015 eV (3%) on average. In 11 random cases, a search twice as wide and from another seed changed none by over 0.03 eV (3%). On nine bindings in Al, Cu, Mo and W, eight of them in smaller cells, r²SCAN in VASP differed by 0.012 eV (2%) on average, and by at most 0.035 eV (9%). On 27 in Al, Nb and Ta it differed by 0.029 eV (4%) on average, and most for Fe, whose moments differed too: by 0.12 eV (14%) in Ta, and by 0.23 eV in Nb, where our DFT code found no binding. In 58 tests of r²SCAN, PBEsol and RPBE on small cells, these settings gave forces within 0.5% of those at 600 eV with the default cores.", "doubts": ["Some of these results are doubtful; see the notes after them."], "binding_energy_eV": {"PBEsol": 0.0, "r²SCAN": -0.01, "RPBE": -0.01}, "agreement": "At least one is within 0.03 eV of zero, so the sign is unsure. They span 0.01 eV, or 150% of their mean size.", "by_place": {"about": "PBEsol's binding at each unlike place that it relaxed, on the relaxations' mesh, plus the finer meshes' change of the best place's binding. So the other rows can be 0.1 eV off.", "columns": ["x from the core's middle (Å)", "y", "the clean site's volume (% over the crystal's)", "nearest atoms", "binding (eV)"], "rows": [[2.7, 3.2, 4.1, "12 Mo at 2.57–3.09 Å", 0.0], [3.9, -14.6, -0.3, "14 Mo at 2.70–3.14 Å", 0.0, "between the dislocations"], [-2.8, 3.4, 7.2, "12 Mo at 2.54–3.12 Å", -0.06], [0.8, -1.4, -6.2, "11 Mo at 2.53–3.08 Å", -0.14], [1.4, 1.0, 23.7, "8 Mo at 2.55–3.06 Å", -0.19]]}, "structures_in_PBEsol": {"about": "Of the main states. Atoms are given in Å from the guest, with z along the line, and at the core y normal to {011}. The crystal's nearest neighbours are 2.71 Å apart. A Löwdin charge depends on its basis, and suits only a comparison of the two places.", "clean_core": {"atoms_unlike_the_crystal's_by_common_neighbour_analysis_in_4.43_ang_of_line": {"other": 12}}, "at_the_core": {"ang_from_the_core's_middle": 4.2, "side": "away from the extra half-plane (stretched)", "clean_site's_Voronoi_volume_percent_over_the_crystal's": 4.1, "nearest_atoms": "12 Mo at 2.57–3.09 Å", "ang_off_its_site": 0.0, "host_atoms_that_moved_over_0.3_bonds": 0, "Lowdin_charge_e": 0.14, "moment_added_to_the_cell_muB": 0.0, "atoms": ["W 0.00 0.00 0.00", "Mo -1.28 -2.23 0.00", "Mo 1.48 2.25 0.00", "Mo -1.86 2.07 0.00", "Mo 1.68 0.12 -2.21", "Mo 1.68 0.12 2.21", "Mo -1.71 -0.14 2.21", "Mo -1.71 -0.14 -2.21", "Mo 1.99 -2.03 0.00", "Mo -0.21 2.14 -2.21", "Mo -0.21 2.14 2.21", "Mo 0.38 -2.12 2.21", "Mo 0.38 -2.12 -2.21", "Mo -3.30 -0.25 0.00", "Mo 3.35 0.20 0.00"]}, "in_the_perfect_crystal": {"nearest_atoms": "14 Mo at 2.71–3.13 Å", "ang_off_its_site": 0.0, "host_atoms_that_moved_over_0.3_bonds": 0, "Lowdin_charge_e": 0.13, "moment_added_to_the_cell_muB": 0.0, "atoms": ["W 0.00 0.00 0.00", "Mo 1.57 0.00 2.21", "Mo 1.57 2.21 0.00", "Mo -1.57 0.00 -2.21", "Mo 1.57 0.00 -2.22", "Mo -1.57 -2.22 0.00", "Mo -1.57 0.00 2.22", "Mo -1.57 2.22 0.00", "Mo 1.57 -2.22 0.00", "Mo 0.00 2.21 -2.21", "Mo 3.13 0.00 0.00", "Mo 0.00 2.21 2.21", "Mo 0.00 -2.21 2.21", "Mo 0.00 -2.21 -2.21", "Mo -3.13 0.00 0.00"]}}, "notes_on_the_results": {"doubts": ["The defect is hardly bound or is repelled, so the value is only that of the best place tried, 4 Å from the core's middle, and would tend to zero farther out."]}, "run_times": ["PBEsol relaxation of the host alone in the dipole's cell, with a search for lower electronic states, in our DFT code (588 atoms): 166 s on one H200.", "a search of a defect's sites and shapes, with the learned potential PET-MAD, 2 runs (252 to 588 atoms): 64 to 117 s each on 16 vCPUs (AMD EPYC).", "PBEsol relaxation of the defect in the dipole's cell, with a search for lower electronic states, in our DFT code, 5 runs (588 atoms): 162 to 187 s each on one H100.", "PBEsol single point of the host alone in the dipole's cell, on a finer mesh, in our DFT code (588 atoms): 70 s on one H200.", "PBEsol single point of the defect in the dipole's cell, on a finer mesh, in our DFT code, 2 runs (588 atoms): 77 s each on one H100.", "r²SCAN single point of the defect in the dipole's cell, with a search for lower electronic states, in our DFT code (588 atoms): 251 s on one H100.", "r²SCAN single point of the host alone in the dipole's cell, with a search for lower electronic states, in our DFT code (588 atoms): 254 s on one H200.", "RPBE single point of the defect in the dipole's cell, with a search for lower electronic states, in our DFT code (588 atoms): 137 s on one H100.", "RPBE single point of the host alone in the dipole's cell, with a search for lower electronic states, in our DFT code (588 atoms): 136 s on one H200.", "PBEsol relaxation of the host alone in the perfect supercell, with a search for lower electronic states, in our DFT code (252 atoms): 1,207 s on 16 vCPUs (AMD EPYC).", "PBEsol relaxation of the defect in the perfect supercell, with a search for lower electronic states, in our DFT code (252 atoms): 4,286 s on 16 vCPUs (Intel Xeon).", "PBEsol single point of the host alone in the perfect supercell, on a finer mesh, in our DFT code (252 atoms): 23 s on one H200.", "PBEsol single point of the defect in the perfect supercell, on a finer mesh, in our DFT code (252 atoms): 29 s on one H100.", "r²SCAN single point of the defect in the perfect supercell, with a search for lower electronic states, in our DFT code (252 atoms): 53 s on one H100.", "r²SCAN single point of the host alone in the perfect supercell, with a search for lower electronic states, in our DFT code (252 atoms): 2,073 s on 16 vCPUs (AMD EPYC).", "RPBE single point of the defect in the perfect supercell, with a search for lower electronic states, in our DFT code (252 atoms): 31 s on one H100.", "RPBE single point of the host alone in the perfect supercell, with a search for lower electronic states, in our DFT code (252 atoms): 1,298 s on 16 vCPUs (AMD EPYC)."]}